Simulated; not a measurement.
{"reaction": "Cu(acac)2 + Al(CH3)2Cl → Cu(acac)Cl + Al(acac)(CH3)2", "what": "Exchange of ligands in the gas: acac on Cu changes places with Cl on the Al of Al(CH3)2Cl.", "abbreviations": {"acac": "acetylacetonate, C5H7O2"}, "about": "One reaction of two uncharged molecules in the gas. The first is a precursor for atomic layer or chemical vapour deposition, a fragment of one or the product of its earlier exchanges, and the other a co-reactant, etchant, by-product or radical that it may meet. Such reactions run where doses overlap, and are only analogues of those on a surface. The reaction was listed by rule, so the same pair may react faster in another way, and its molecules may never have been made. Each is taken as a monomer, though some, such as BH3 and many of Al's, dimerise. Formulas show which atoms are joined, and no multiple bonds.", "method": {"program": "PySCF 2.15.1, in Gaussian basis sets with density fitting. Elements beyond Kr have scalar-relativistic core potentials, and lighter ones no relativity.", "search": "The learned potential OrbMol-v2 searched each molecule's shapes, conformers and spins. It sought the path from random guesses with the bonds half made, and by drawing the free molecules together, and followed each saddle down on both sides. Isomers of one complex are taken to interconvert freely.", "structures": "The lowest few forms of each molecule and the lowest path's saddles were relaxed in ωB97X-D3(BJ), in def2-TZVP with def2-SVP on C and H. So were that path's intermediates, and the reactants' complex and the deepest one where the potential binds them by over 34 kJ/mol, in one whole spin. That functional also gave the harmonic vibrations (by finite differences), the dipoles, the Mayer bond orders and the Hirshfeld charges, whose free atoms are spherical, spin-restricted Hartree–Fock ones.", "energies": "Single points on those structures in def2-TZVPD, with no counterpoise correction. ωB97M-V is the main method, and each molecule has the spin that is lowest in it. Open shells are unrestricted, and so is a singlet saddle, pair's complex or molecule with a partly filled d shell, where ωB97X-D3(BJ) finds that lower. Those states were tested for stability only in that functional, from which the others start. The d⁰ molecules of Cr, Ru and Os were tested too, unless a doubt says otherwise, but are taken as open shells only where all four functionals prefer that by 8 kJ/mol or more, since exact exchange favours it. Other singlet molecules are restricted and untested. r²SCAN has no exact exchange, and usually puts barriers too low. Spin–orbit coupling is left out, but for the levels of free O, OH and halogen atoms, which are from separate first-order PBE0 runs in our DFT code.", "thermal_terms": "Ideal gases at 1 bar, of rigid rotors with unscaled harmonic vibrations, each in one conformer. The entropy of modes under about 100 cm⁻¹ is damped by Grimme's formula. All the methods share these terms."}, "known_errors": ["Against measurements on small molecules, ωB97M-V missed three of our five marks. Its reaction enthalpies are off by 7 kJ/mol on average (8%) in 27 cases with no transition metal, which passed, and by 20 (24%) in 14 with one, which missed. Its 16 rates of abstraction are off threefold on average, which passed. Its 12 other rates are off twentyfold, and their changes between like cases by 106%, which missed. The worst are its only two of transition metals: Ti(NMe2)4 with NH3 is ten million times too slow, for no known reason, and Fe(CO)4 with H2, which changes spin, 20,000 times too fast. Its 20 activation energies are off by 7 kJ/mol (42%), which missed. In that order CCSD(T), which lacks that Ti case, is off by 6%, 16%, elevenfold, eightfold and 21%. Four more cases have no calculated rate. Nearly all the rates are of silanes and germanes, and none is of Mo, W, Ru, Rh or Ir, nor of an exchange between centres, a silylation, an addition to an oxo or a transfer of O.", "In 47 random cases with a rate, most of them small, a separate search from other random starts gave one over ten times higher in 1 (2%), by 300,000 times, and over ten times lower in 2.", "DFT refines only the potential's lowest saddle for a stage, unless that fails. "], "molecules": {"Cu(acac)2": {"spin": "doublet", "reacting_bonds": ["Cu–O 1.92 Å, order 0.58; summed over that group's 2 donor atoms, 1.16"], "charges_e": ["Cu +0.65"], "dipole_D": 0.0, "symmetry_number": 4}, "Al(CH3)2Cl": {"spin": "singlet", "reacting_bonds": ["Al–Cl 2.11 Å, order 1.14"], "charges_e": ["Al +0.58"], "dipole_D": 2.18, "symmetry_number": 2}, "Cu(acac)Cl": {"spin": "doublet", "reacting_bonds": ["Cu–Cl 2.11 Å, order 1.03"], "charges_e": ["Cu +0.61"], "dipole_D": 6.9, "symmetry_number": 2}, "Al(acac)(CH3)2": {"spin": "singlet", "reacting_bonds": ["Al–O 1.85 Å, order 0.67; summed over that group's 2 donor atoms, 1.34"], "charges_e": ["Al +0.50"], "dipole_D": 4.59, "symmetry_number": 2}}, "reaction_enthalpy_at_298_K_kJ_mol": {"ωB97M-V": -75.0, "PW6B95-D3(BJ)": -78.6, "PBE0-D3(BJ)": -76.8, "r²SCAN-D4": -78.3, "range": "3.6 kJ/mol, 5% of their mean size", "signs": "agree"}, "of_which_zero_point_kJ_mol": 1.4, "reaction_entropy_at_298_K_J_mol_K": 4.3, "ωB97M-V_reaction_free_energy_at_1_bar_kJ_mol": {"100 °C": -76.8, "200 °C": -77.5, "300 °C": -78.3, "400 °C": -79.1}, "paths": [{"whole_spin": "doublet", "tries": 312, "path": "The lowest found, which DFT didn't confirm whole, so it has no rate. A lower one may exist.", "stages": [{"saddle_between": "the reactants' complex and an intermediate with both the old and the new bonds, by descents on the potential, whose saddle is like this one", "imaginary_mode_cm-1": "67i", "enthalpy_over_the_free_reactants_at_298_K_kJ_mol": {"ωB97M-V": -82.5, "PW6B95-D3(BJ)": -86.7, "PBE0-D3(BJ)": -79.6, "r²SCAN-D4": -83.9, "range": "7.1 kJ/mol, 9% of their mean size", "signs": "agree"}, "of_which_zero_point_kJ_mol": 5.3, "entropy_at_298_K_J_mol_K": -203.6, "parting": ["Cu–O 1.93 Å, order 0.50", "Al–Cl 2.25 Å, order 0.70"], "forming": ["Cu–Cl 2.48 Å, order 0.40", "Al–O 1.81 Å, order 0.73; summed over that group's 2 donor atoms, 0.78"], "other_bonds_between_the_two": ["Cu–C 2.53 Å, order 0.22"], "charge_on_the_first_reactants_atoms_e": 0.25, "spin_on_them": 0.96, "structure_Å": "Cu 0.00 0.00 0.00; C 2.06 4.29 3.45; H 1.44 5.19 3.34; H 3.04 4.51 3.00; H 2.19 4.07 4.52; C 1.42 3.16 2.70; O 1.24 3.39 1.45; C 1.11 1.97 3.36; H 1.43 1.86 4.40; C 0.44 0.89 2.74; C 0.41 -0.47 3.40; H -0.59 -0.90 3.31; H 0.74 -0.43 4.44; H 1.10 -1.12 2.83; O -0.13 1.03 1.62; C -0.08 -2.07 -3.63; H 1.00 -2.03 -3.82; H -0.55 -1.27 -4.23; H -0.48 -3.04 -3.94; C -0.33 -1.78 -2.17; O 0.10 -0.65 -1.77; C -0.99 -2.73 -1.37; H -1.30 -3.66 -1.84; C -1.28 -2.55 -0.01; C -2.01 -3.63 0.75; H -2.94 -3.21 1.16; H -1.39 -3.95 1.60; H -2.25 -4.50 0.13; O -0.97 -1.52 0.68; Al 1.27 2.58 -0.18; C -0.52 2.26 -0.99; H -1.34 1.57 -0.70; H -0.97 3.26 -0.78; H -0.41 2.18 -2.08; C 2.35 3.74 -1.31; H 1.88 4.73 -1.44; H 2.50 3.31 -2.31; H 3.35 3.92 -0.88; Cl 2.39 0.64 0.07"}, {"no_saddle_in_DFT": "The potential has one between an intermediate with both the old and the new bonds and the products' complex. Its run crashed, or ran out of time or memory."}], "lowest_complexes_found": [{"what": "the products' complex", "enthalpy_over_the_free_reactants_at_298_K_kJ_mol": {"ωB97M-V": -126.5, "PW6B95-D3(BJ)": -126.8, "PBE0-D3(BJ)": -119.8, "r²SCAN-D4": -121.6, "range": "7.0 kJ/mol, 6% of their mean size", "signs": "agree"}, "entropy_at_298_K_J_mol_K": -183.2, "parting": ["Cu–O 2.13 Å, order 0.25", "Al–Cl 4.32 Å, order 0.00"], "forming": ["Cu–Cl 2.19 Å, order 0.91", "Al–O 1.86 Å, order 0.66; summed over that group's 2 donor atoms, 1.21"], "charge_on_the_first_reactants_atoms_e": 0.4, "spin_on_them": 0.91}, {"what": "the reactants' complex", "enthalpy_over_the_free_reactants_at_298_K_kJ_mol": {"ωB97M-V": -120.7, "PW6B95-D3(BJ)": -117.0, "PBE0-D3(BJ)": -114.8, "r²SCAN-D4": -115.8, "range": "5.9 kJ/mol, 5% of their mean size", "signs": "agree"}, "entropy_at_298_K_J_mol_K": -183.5, "parting": ["Cu–O 1.97 Å, order 0.51; summed over that group's 2 donor atoms, 0.86", "Al–Cl 2.21 Å, order 0.86"], "forming": ["Cu–Cl 2.65 Å, order 0.23", "Al–O 1.90 Å, order 0.49"], "charge_on_the_first_reactants_atoms_e": 0.3, "spin_on_them": 1.0}, {"what": "an intermediate with both the old and the new bonds", "enthalpy_over_the_free_reactants_at_298_K_kJ_mol": {"ωB97M-V": -111.2, "PW6B95-D3(BJ)": -107.6, "PBE0-D3(BJ)": -105.9, "r²SCAN-D4": -106.6, "range": "5.3 kJ/mol, 5% of their mean size", "signs": "agree"}, "entropy_at_298_K_J_mol_K": -179.6, "parting": ["Cu–O 1.96 Å, order 0.51; summed over that group's 2 donor atoms, 0.65", "Al–Cl 2.26 Å, order 0.69"], "forming": ["Cu–Cl 2.38 Å, order 0.54", "Al–O 1.85 Å, order 0.61"], "charge_on_the_first_reactants_atoms_e": 0.23, "spin_on_them": 0.94}]}], "run_times": ["search over shapes, conformers and spins, with the learned potential OrbMol-v2 (29 atoms): 70 s on 16 vCPUs (Intel Xeon).", "ωB97X-D3(BJ) relaxations and vibrations, and single points in four functionals, in PySCF (29 atoms): 5,651 s on 16 vCPUs (AMD EPYC).", "search over shapes, conformers and spins, with the learned potential OrbMol-v2, 3 runs (10 to 23 atoms): 28 to 71 s each on 4 vCPUs (AMD EPYC).", "ωB97X-D3(BJ) relaxations and vibrations, and single points in four functionals, in PySCF (10 atoms): 141 s on 4 vCPUs (AMD EPYC).", "ωB97X-D3(BJ) relaxations and vibrations, and single points in four functionals, in PySCF, 2 runs (16 to 23 atoms): 1,598 to 1,655 s each on 8 vCPUs (AMD EPYC, Intel Xeon).", "search for a reaction's path, with the learned potential OrbMol-v2, 2 runs (39 atoms): 2,935 to 4,587 s each on 16 vCPUs (AMD EPYC).", "ωB97X-D3(BJ) saddle search and vibrations, and single points in four functionals, in PySCF (39 atoms): 18,768 s on 32 vCPUs (AMD EPYC).", "a saddle search in PySCF, with no result as it passed its time limit: 60,004 s on 32 vCPUs (AMD EPYC).", "a saddle search in PySCF, with no result as it passed its time limit: 60,004 s on 60 vCPUs (Intel Xeon).", "ωB97X-D3(BJ) relaxation of a complex, its vibrations, and single points in four functionals, in PySCF, 3 runs (39 atoms): 13,661 to 18,734 s each on 32 vCPUs (AMD EPYC, Intel Xeon)."]}